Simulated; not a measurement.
{"material": "P-6m2 MoP(10-11) on P4mm BaTiO₃(100)", "family": "metals on semiconductors and insulators", "design": {"substrate": "BaTiO3", "film": "MoP", "fit": 1}, "method": "One abrupt interface between two stoichiometric slabs in vacuum, at 0 K, with the film strained to the substrate. Indices are on the axes of each space group's standard setting. Each crystal was relaxed beforehand in r²SCAN+rVV10 in VASP. The learned potential PET-MAD ranked its faces and endings, and with D3 chose the arrangement, and but for magnetic metals and some other magnets set the film's thinning and inner displacements and each slab's far face, which DFT holds as they are. r²SCAN+rVV10 in our DFT code (PAW, 480 eV, dipole correction) relaxed up to 6 Å on each side of the interface, and the same atoms of each slab alone, for up to three pairs of endings. The values are those of the pair with the highest work of separation less the cost of its two cuts, which is the potential's less what the bare slabs gain in DFT. Band edges are those of the unstrained bulk crystals in HSE06, plus any spin–orbit shift from r²SCAN in VASP, lined up by the atoms' potentials in each slab's middle, and followed to the interface along any field there.", "check_against_measurements": {"summary": "The barriers were compared with published measurements on 249 pairs, whatever face was measured and with a pair's two barriers related by its measured gap, and were 0.45 eV off for electrons and 0.53 for holes (root mean square), with the largest misses on wide gaps. Their differences between two substrates under one metal beat predicting none, though for electrons only narrowly without the gaps of over 5 eV, but those between two metals on one substrate didn't: they were 0.44 eV off against 0.38, though 70% of those measured at 0.2 eV or more had the right sign. The works were compared with those of 62 pairs, mostly from liquid drops on ceramics or glass and then raised by 28% (the median by which the solid metals' calculated surface energies exceed their liquids' measured surface tensions), and were 0.76 J/m² too high on average, most of all on nitrides, SiC and diamond, and their differences were worse than predicting none (1.04 against 0.54 J/m²). The dipole is unchecked. Where two metals' barriers were calculated to differ by 0.65 eV or more, the measured difference was typically a third of that, so a ranking of metals is the calculation's, and may not hold in real contacts. The 25 electron barriers that were calculated at 0.6 eV or less, with 1.5 eV or more for holes, were 0.5 eV too low on average. About a fifth of the library was added after this comparison: most of its magnets, ordered alloys and semimetals, every crystal of over 24 atoms, and those with Pr, Nd or a noble gas. Eleven electron barriers with those metals, seven of them Cr's, were then 0.77 eV off, or 0.43 without Cr on BN, which was 2.2 eV too low. Three more were stopped unfinished.", "properties": {"electron barrier": {"bar": "missed, with an error in a change of substrate of 0.63 eV, against a bar of 0.40 and 1.31 for predicting no change", "least_change_taken_as_resolved": "0.65 eV"}, "hole barrier": {"bar": "missed, with an error in a change of substrate of 0.80 eV, against a bar of 0.40 and 1.71 for predicting no change", "least_change_taken_as_resolved": "0.8 eV"}}, "failed": {"a barrier's change between two metals on one substrate": "an error of 0.44 eV, against a bar of 0.40 and 0.38 for predicting no change", "work of separation": "an error in a change of 1.04 J/m², against a bar of 0.45 and 0.54 for predicting no change"}}, "known_limit": "Against measurements of liquid metals on crystals with a gap, this method's works of separation did worse than predicting no change. They are those of ideal, clean faces, and can be many times the measured ones, above all on diamond, SiC and nitrides.", "warnings": ["Nothing tests how far the two crystals would react in time, or whether this interface could be grown. Other faces, endings or oxygen contents can give very different values."], "caution": "Some of these results are doubtful; see the notes after them.", "substrate": {"formula": "BaTiO3", "space_group": "P4mm", "lattice_lengths_A": [3.976, 3.976, 4.038], "face": "(100)", "cells_in_the_ending": 1, "outer_planes_before_relaxing": "TiO₂, BaO at 2.0 Å", "on_the_relaxed_bare_face": "each element's outermost atom lies at a depth of 0.0 Å for O, 0.1 Å for Ti and 1.9 Å for Ba", "hse06_gap_eV": 3.28, "r2scan_rvv10_gap_without_spin_orbit_coupling_eV": 2.21, "spin_orbit_coupling_included": true, "bare_ionisation_energy_eV": 7.45, "bare_electron_affinity_eV": 4.17}, "film": {"formula": "MoP", "space_group": "P-6m2", "lattice_lengths_A": [3.229, 3.229, 3.18], "face": "(10-11)", "cells_in_the_ending": 1, "outer_planes_before_relaxing": "Mo, P at 0.4 Å, Mo at 2.1 Å, P at 2.5 Å", "on_the_relaxed_bare_face": "each element's outermost atom lies at a depth of 0.0 Å for Mo and 0.0 Å for P", "note": "The lattice lengths are the unstrained crystal's, and the bare levels the strained film's.", "bare_work_function_eV": 4.28}, "fit": "5 cells of MoP(10-11) on 4 of BaTiO₃(100), with [10-1-2] along [001], in 64.2 Å² and 160 atoms; the film is strained by −1.5% and −4.7% in the plane and +1.9% along its normal", "values": {"electron_barrier_eV": 0.3, "hole_barrier_eV": 2.98, "work_of_separation_J_per_m2": 1.86, "shortest_distance_across_A": 2.12, "interface_dipole_eV": -0.19}, "standard_errors": {"electron_barrier_eV": 0.2, "hole_barrier_eV": 0.2, "interface_dipole_eV": 0.2}, "definitions": {"electron_barrier_eV": "The substrate's conduction edge less the Fermi level.", "hole_barrier_eV": "The Fermi level less the substrate's valence edge.", "work_of_separation_J_per_m2": "The energy to part the interface into two relaxed slabs, with the film still strained.", "shortest_distance_across_A": "The shortest distance between an atom of the substrate and one of the film.", "interface_dipole_eV": "How far joining raises the film's levels against the substrate's, from where a common vacuum level puts them.", "standard_errors": "Rough allowances for tied endings, a field in a slab, charge in r²SCAN's bands or a semimetal's gap on the k-mesh. They aren't statistical, and leave out the method's own error."}, "search": ["the learned potential PET-MAD, with D3's dispersion, relaxed 32 placings of 2 pairs of endings, and has a work of separation of 1.86 J/m² for this one", "BaTiO₃ ends, before relaxing and in one cell of its face, in TiO₂, BaO at 2.0 Å", "MoP ends, before relaxing and in one cell of its face, in Mo, P at 0.4 Å, Mo at 2.1 Å, P at 2.5 Å"], "other_endings": ["in the same DFT with BaTiO₃ ending in BaO, TiO₂ at 2.0 Å, which ranks 0.69 J/m² behind: electron barrier 0.09 eV, hole barrier 3.19 eV, dipole +3.64 eV and work of separation 1.17 J/m², with a bare ionisation energy of 3.83 eV for BaTiO₃ and Mo–O nearest across (its joined cell's furthest atom, of O, moved 0.76 Å; less sure, for charge in r²SCAN's own bands and the start of a reaction or of mixing)"], "bonding": "shortest distance across 2.12 Å (Mo–O, the film's atom first); contacts within 1.17 times their covalent radii and 0.7 Å of both atoms' shortest: Mo–O 10.9 per nm² at 2.12–2.29 Å, P–Ti 7.8 per nm² at 2.52–2.98 Å, Mo–Ti 1.6 per nm² at 2.77 Å", "structure": {"cell_A": [[0.0, 8.076, 0.0], [-7.952, -4.038, 0.0], [0.0, 0.0, 44.8]], "symbols": "Ba O Ti O O Ba O Ti O O Ba O Ti O O Ba O Ti O O Ba O Ti O O Ba O Ti O O Ba O Ti O O Ba O Ti O O Ba O Ti O O Ba O Ti O O Ba O Ti O O Ba O Ti O O Ba O Ti O O Ba O Ti O O Ba O Ti O O Ba O Ti O O Ba O Ti O O Ba O Ti O O Ba O Ti O O Ba O Ti O O P Mo P Mo P Mo P Mo P Mo P Mo P Mo P Mo P Mo P Mo P Mo P Mo P Mo P Mo P Mo P Mo P Mo P Mo P Mo P Mo P Mo P Mo P Mo P Mo P Mo P Mo P Mo P Mo P Mo P Mo", "substrate_atoms": 100, "positions_from_the_learned_potential_A": [[-3.97, 0.02, 6.93], [-2.0, 1.97, 6.88], [-1.97, 2.07, 8.78], [-1.99, 3.97, 8.79], [-3.98, 1.98, 8.8], [-3.97, 0.01, 10.84], [-1.99, 1.97, 10.83], [-1.99, 2.09, 12.8], [-1.99, 3.95, 12.8], [-3.98, 1.97, 12.8], [-3.98, 0.01, 14.78], [-1.99, 1.97, 14.78], [-1.99, 2.09, 16.77], [-1.99, 3.95, 16.77], [-3.98, 1.97, 16.77], [-3.98, 0.01, 18.76], [-1.99, 1.97, 18.76], [-2.04, 2.08, 20.72], [-1.98, 3.95, 20.76], [-3.96, 1.96, 20.73], [-4.0, -0.03, 22.72], [-2.06, 1.99, 22.74], [-2.04, 1.97, 24.71], [-1.65, 4.07, 24.83], [-3.97, 2.4, 24.81], [-3.97, 4.06, 6.93], [-2.0, 6.01, 6.88], [-1.97, 6.11, 8.78], [-1.99, -0.07, 8.79], [-3.98, 6.02, 8.8], [-3.97, 4.05, 10.84], [-1.99, 6.01, 10.83], [-1.99, 6.13, 12.8], [-1.99, -0.08, 12.8], [-3.98, 6.01, 12.8], [-3.98, 4.05, 14.78], [-1.99, 6.01, 14.78], [-1.99, 6.13, 16.77], [-1.99, -0.08, 16.77], [-3.98, 6.01, 16.77], [-3.98, 4.05, 18.76], [-1.99, 6.01, 18.76], [-2.03, 6.12, 20.71], [-1.97, -0.09, 20.75], [-3.93, 6.02, 20.77], [-3.99, 4.01, 22.67], [-1.86, 6.04, 22.75], [-2.14, 5.98, 24.7], [-2.22, 0.03, 24.81], [-3.89, 5.91, 24.48], [-7.94, -4.02, 6.93], [-5.97, -2.07, 6.88], [-5.95, -1.96, 8.78], [-5.97, -0.07, 8.79], [-0.01, 1.98, 8.8], [-7.95, -4.02, 10.84], [-5.97, -2.07, 10.83], [-5.96, -1.95, 12.8], [-5.96, -0.08, 12.8], [0.0, 1.97, 12.8], [0.0, 0.01, 14.78], [-5.96, -2.06, 14.78], [-5.96, -1.95, 16.77], [-5.96, -0.08, 16.77], [0.0, 1.97, 16.77], [0.0, 0.01, 18.76], [-5.96, -2.06, 18.76], [-6.02, -1.96, 20.72], [-5.95, -0.09, 20.76], [-7.93, -2.06, 20.77], [-0.04, 8.03, 22.7], [-5.94, -2.07, 22.74], [-6.14, -2.04, 24.68], [-5.93, -0.01, 24.77], [-0.0, 1.91, 24.47], [-7.94, 0.02, 6.93], [-5.97, 1.97, 6.88], [-5.95, 2.07, 8.78], [-5.97, 3.97, 8.79], [-0.01, 6.02, 8.8], [-7.95, 0.01, 10.84], [-5.97, 1.97, 10.83], [-5.96, 2.09, 12.8], [-5.96, 3.95, 12.8], [0.0, 6.01, 12.8], [0.0, 4.05, 14.78], [-5.96, 1.97, 14.78], [-5.96, 2.09, 16.77], [-5.96, 3.95, 16.77], [0.0, 6.01, 16.77], [0.0, 4.05, 18.76], [-5.96, 1.97, 18.76], [-6.0, 2.07, 20.68], [-5.95, 3.94, 20.75], [-7.9, 1.96, 20.74], [-0.02, 4.04, 22.71], [-5.94, 2.01, 22.82], [-5.93, 1.94, 24.75], [-5.84, 4.23, 25.33], [-7.71, 2.48, 24.91], [-4.25, 2.47, 37.92], [-4.25, 0.14, 37.36], [-5.84, 0.79, 35.71], [-4.25, 2.53, 35.32], [-5.84, 3.12, 33.58], [-5.84, 0.81, 33.21], [-4.25, 1.41, 31.46], [-5.84, 3.13, 31.08], [-5.84, -0.33, 29.35], [-4.24, 1.4, 28.98], [-5.83, 2.0, 27.27], [-7.36, 3.75, 26.82], [-2.66, 6.5, 37.92], [-2.66, 4.18, 37.36], [-4.25, 4.83, 35.71], [-2.66, 6.57, 35.32], [-4.25, -0.92, 33.58], [-4.25, 4.84, 33.21], [-2.66, 5.44, 31.45], [-4.25, -0.91, 31.1], [-4.26, 3.73, 29.3], [-2.67, 5.44, 28.96], [-4.22, -1.95, 27.13], [-5.86, -0.29, 26.89], [-1.07, 2.47, 37.92], [-1.07, 0.14, 37.36], [-2.66, 0.79, 35.71], [-1.07, 2.53, 35.32], [-2.66, 3.12, 33.58], [-2.66, 0.81, 33.21], [-1.07, 1.4, 31.45], [-2.67, 3.13, 31.09], [-2.66, -0.33, 29.35], [-1.07, 1.4, 28.97], [-2.66, 2.1, 27.22], [-4.33, 3.77, 26.85], [-7.43, 2.47, 37.92], [-7.43, 0.14, 37.36], [-1.07, 4.83, 35.71], [-7.43, 2.53, 35.32], [-1.07, 7.16, 33.58], [-1.07, 4.84, 33.21], [-7.43, 1.41, 31.45], [-1.07, 7.16, 31.09], [-1.07, 3.71, 29.34], [-7.45, 1.4, 28.96], [-1.1, 6.13, 27.17], [-2.61, -0.22, 26.9], [-5.84, -1.57, 37.92], [-5.84, 4.18, 37.36], [-7.43, -3.24, 35.71], [-5.84, -1.51, 35.32], [-7.43, -0.92, 33.58], [-7.43, -3.23, 33.21], [-5.84, -2.64, 31.44], [-7.44, -0.91, 31.1], [-7.42, 3.72, 29.28], [-5.84, -2.63, 28.96], [-7.47, -1.97, 27.15], [-1.14, 3.81, 26.89]], "relaxed_positions_A": [[-3.97, 0.02, 6.93], [-2.0, 1.97, 6.88], [-1.97, 2.07, 8.78], [-1.99, 3.97, 8.79], [-3.98, 1.98, 8.8], [-3.97, 0.01, 10.84], [-1.99, 1.97, 10.83], [-1.99, 2.09, 12.8], [-1.99, 3.95, 12.8], [-3.98, 1.97, 12.8], [-3.98, 0.01, 14.78], [-1.99, 1.97, 14.78], [-1.99, 2.09, 16.77], [-1.99, 3.95, 16.77], [-3.98, 1.97, 16.77], [-3.98, 0.01, 18.76], [-1.99, 1.97, 18.76], [-2.04, 2.08, 20.75], [-1.99, 3.95, 20.75], [-3.97, 1.96, 20.72], [-3.99, -0.03, 22.73], [-2.09, 1.99, 22.73], [-1.98, 1.96, 24.73], [-1.7, 4.05, 24.78], [-3.99, 2.41, 24.87], [-3.97, 4.06, 6.93], [-2.0, 6.01, 6.88], [-1.97, 6.11, 8.78], [-1.99, -0.07, 8.79], [-3.98, 6.02, 8.8], [-3.97, 4.05, 10.84], [-1.99, 6.01, 10.83], [-1.99, 6.13, 12.8], [-1.99, -0.08, 12.8], [-3.98, 6.01, 12.8], [-3.98, 4.05, 14.78], [-1.99, 6.01, 14.78], [-1.99, 6.13, 16.77], [-1.99, -0.08, 16.77], [-3.98, 6.01, 16.77], [-3.98, 4.05, 18.76], [-1.99, 6.01, 18.76], [-2.02, 6.12, 20.75], [-1.98, -0.08, 20.75], [-3.94, 6.02, 20.77], [-3.99, 4.01, 22.7], [-1.87, 6.04, 22.72], [-2.12, 5.97, 24.72], [-2.22, 0.02, 24.78], [-3.9, 5.93, 24.46], [-7.94, -4.02, 6.93], [-5.97, -2.07, 6.88], [-5.95, -1.96, 8.78], [-5.97, -0.07, 8.79], [-0.01, 1.98, 8.8], [-7.95, -4.02, 10.84], [-5.97, -2.07, 10.83], [-5.96, -1.95, 12.8], [-5.96, -0.08, 12.8], [0.0, 1.97, 12.8], [0.0, 0.01, 14.78], [-5.96, -2.06, 14.78], [-5.96, -1.95, 16.77], [-5.96, -0.08, 16.77], [0.0, 1.97, 16.77], [0.0, 0.01, 18.76], [-5.96, -2.06, 18.76], [-6.01, -1.96, 20.75], [-5.96, -0.08, 20.76], [-7.94, -2.06, 20.77], [-0.03, 8.04, 22.7], [-5.95, -2.06, 22.72], [-6.09, -2.07, 24.7], [-5.95, 0.02, 24.73], [-0.02, 1.92, 24.44], [-7.94, 0.02, 6.93], [-5.97, 1.97, 6.88], [-5.95, 2.07, 8.78], [-5.97, 3.97, 8.79], [-0.01, 6.02, 8.8], [-7.95, 0.01, 10.84], [-5.97, 1.97, 10.83], [-5.96, 2.09, 12.8], [-5.96, 3.95, 12.8], [0.0, 6.01, 12.8], [0.0, 4.05, 14.78], [-5.96, 1.97, 14.78], [-5.96, 2.09, 16.77], [-5.96, 3.95, 16.77], [0.0, 6.01, 16.77], [0.0, 4.05, 18.76], [-5.96, 1.97, 18.76], [-6.0, 2.08, 20.72], [-5.96, 3.95, 20.75], [-7.91, 1.96, 20.73], [-0.01, 4.03, 22.72], [-5.94, 2.03, 22.8], [-5.96, 1.94, 24.76], [-5.91, 4.17, 25.14], [-7.8, 2.43, 24.91], [-4.33, 2.53, 37.91], [-4.33, 0.21, 37.35], [-5.92, 0.86, 35.7], [-4.33, 2.59, 35.31], [-5.92, 3.19, 33.57], [-5.92, 0.87, 33.2], [-4.33, 1.45, 31.44], [-5.92, 3.17, 31.06], [-5.92, -0.31, 29.32], [-4.3, 1.42, 28.95], [-5.91, 2.0, 27.28], [-7.46, 3.7, 26.74], [-2.74, 6.57, 37.91], [-2.74, 4.25, 37.35], [-4.33, 4.9, 35.7], [-2.74, 6.63, 35.31], [-4.33, -0.85, 33.57], [-4.33, 4.91, 33.2], [-2.74, 5.48, 31.43], [-4.33, -0.87, 31.08], [-4.34, 3.74, 29.27], [-2.74, 5.45, 28.92], [-4.31, -2.01, 27.08], [-5.92, -0.32, 26.84], [-1.15, 2.53, 37.91], [-1.15, 0.21, 37.35], [-2.74, 0.86, 35.7], [-1.15, 2.59, 35.31], [-2.74, 3.19, 33.57], [-2.74, 0.87, 33.2], [-1.15, 1.44, 31.43], [-2.75, 3.17, 31.06], [-2.73, -0.31, 29.33], [-1.12, 1.41, 28.93], [-2.71, 2.06, 27.22], [-4.38, 3.69, 26.74], [-7.51, 2.53, 37.91], [-7.51, 0.21, 37.35], [-1.15, 4.9, 35.7], [-7.51, 2.59, 35.31], [-1.15, 7.22, 33.57], [-1.15, 4.91, 33.2], [-7.51, 1.44, 31.44], [-1.14, 7.2, 31.06], [-1.15, 3.73, 29.33], [-7.53, 1.42, 28.94], [-1.18, 6.11, 27.19], [-2.68, -0.25, 26.84], [-5.92, -1.51, 37.91], [-5.92, 4.25, 37.35], [-7.51, -3.18, 35.7], [-5.92, -1.44, 35.31], [-7.51, -0.85, 33.57], [-7.51, -3.16, 33.2], [-5.92, -2.6, 31.41], [-7.51, -0.87, 31.08], [-7.49, 3.73, 29.26], [-5.91, -2.62, 28.92], [-7.53, -1.99, 27.11], [-1.23, 3.78, 26.83]], "largest_force_eV_per_A": 0.059}, "notes_on_the_results": {"warnings": ["The Fermi level has reached r²SCAN's own conduction band, whose carriers hold it back, so the barriers are less sure. The edges are read just behind the relaxed atoms."]}, "run_times": ["structure search with the learned potential PET-MAD and D3 (160 atoms): 477 s on 16 vCPUs (AMD EPYC).", "r²SCAN+rVV10 potentials and edges of a bulk crystal in our DFT code (5 atoms): 7 s on 16 vCPUs (Intel Xeon).", "HSE06 band edges of a bulk crystal in our DFT code (5 atoms): 14 s on 16 vCPUs (Intel Xeon).", "r²SCAN+rVV10 relaxation of a slab in our DFT code, 5 runs (60 to 160 atoms): 58 to 700 s each on 16 vCPUs (Intel Xeon).", "r²SCAN+rVV10 single point of a slab in our DFT code, 2 runs (160 atoms): 298 to 371 s each on 60 vCPUs (AMD EPYC, Intel Xeon).", "r²SCAN+rVV10 single point of a slab in our DFT code, 3 runs (60 to 100 atoms): 121 to 240 s each on 16 vCPUs (AMD EPYC, Intel Xeon)."]}